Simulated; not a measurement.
{"reaction": "Mo((CH3)3CN)2(N(CH3)2)2 + SiH3OH → Mo((CH3)3CN)2(N(CH3)2)(OSiH3) + HN(CH3)2", "site": "SiH3OH stands for a lone silanol, in its smallest model. The surface is silica.", "what": "Exchange. It breaks Mo–N and H–O, and makes Mo–O and H–N.", "abbreviations": {"(CH3)3CN": "tert-butylimido, bound by N"}, "about": "In area-selective deposition, unwanted growth often starts at a few sites or flaws of the surface that should stay bare. This is one first reaction at such a site, of a precursor, a fragment of one, an inhibitor, a co-reactant or a by-product. The second reactant is a small molecule that stands for one site of a surface, and its other groups only cap the bonds that would go on into the solid. It's free in the gas, so it lacks the solid's stiffness, crowding and neighbouring sites, and a cap that bends round and binds can set a value or a trend. Each molecule is taken as a monomer, though some dimerise, as many of Al's do. The entropies and rates are those of two free molecules, so they don't give a chance of sticking to a surface. The reaction was listed by rule, so the same pair may react faster in another way, and its molecules may never have been made. A complex may be held by a cap, and needn't be the lowest. Formulas show which atoms were joined at the start, and no multiple bonds.", "method": {"program": "PySCF 2.15.1, in Gaussian basis sets with density fitting. Elements beyond Kr have scalar-relativistic core potentials, and lighter ones no relativity.", "search": "The learned potential OrbMol-v2 searched each molecule's shapes, conformers and spins. It sought the path from random guesses with the bonds half made, and by drawing the free molecules together, and followed each saddle down on both sides. Isomers of one complex are taken to interconvert freely.", "structures": "The lowest few forms of each molecule and the lowest path's saddles were relaxed in ωB97X-D3(BJ), in def2-TZVP with def2-SVP on C and H. So were that path's intermediates, and the reactants' complex and the deepest one where the potential binds them by over 34 kJ/mol, in one whole spin. That functional also gave the harmonic vibrations (by finite differences), the dipoles, the Mayer bond orders and the Hirshfeld charges, whose free atoms are spherical, spin-restricted Hartree–Fock ones.", "energies": "Single points on those structures in def2-TZVPD, with no counterpoise correction. ωB97M-V is the main method, and each molecule has the spin that is lowest in it. Open shells are unrestricted, and so is a singlet saddle, pair's complex or molecule with a partly filled d shell, where ωB97X-D3(BJ) finds that lower. Those states were tested for stability only in that functional, from which the others start. The d⁰ molecules of Cr, Ru and Os were tested too, unless a doubt says otherwise, but are taken as open shells only where all four functionals prefer that by 8 kJ/mol or more, since exact exchange favours it. Other singlet molecules are restricted and untested. r²SCAN has no exact exchange, and usually puts barriers too low. Spin–orbit coupling is left out, but for the levels of free O, OH and halogen atoms, which are from separate first-order PBE0 runs in our DFT code.", "thermal_terms": "Ideal gases at 1 bar, of rigid rotors with unscaled harmonic vibrations, each in one conformer. The entropy of modes under about 100 cm⁻¹ is damped by Grimme's formula. All the methods share these terms.", "rates": "Transition-state theory from the free reactants over each saddle, with Eckart's tunnelling. That is in series with their meeting, as hard spheres 5 Å across, and with the products' parting, by detailed balance with such a meeting (or for a single product, with its falling apart at kT/h). They're forward rates, in the limit of high pressure, with any complex in a steady state. An error of 10 kJ/mol changes one eightfold at 300 °C. The shared entropies' error can be tenfold too, and isn't in the spread."}, "known_errors": ["Against measurements on small molecules, ωB97M-V missed three of our five marks. Its reaction enthalpies are off by 7 kJ/mol on average (8%) in 27 cases with no transition metal, which passed, and by 20 (24%) in 14 with one, which missed. Its 16 rates of abstraction are off threefold on average, which passed. Its 12 other rates are off twentyfold, and their changes between like cases by 106%, which missed. The worst are its only two of transition metals: Ti(NMe2)4 with NH3 is ten million times too slow, for no known reason, and Fe(CO)4 with H2, which changes spin, 20,000 times too fast. Its 20 activation energies are off by 7 kJ/mol (42%), which missed. In that order CCSD(T), which lacks that Ti case, is off by 6%, 16%, elevenfold, eightfold and 21%. Four more cases have no calculated rate. Nearly all the rates are of silanes and germanes, and none is of Mo, W, Ru, Rh or Ir, nor of an exchange between centres, a silylation, an addition to an oxo or a transfer of O.", "In 47 random cases with a rate, most of them small, a separate search from other random starts gave one over ten times higher in 1 (2%), by 300,000 times, and over ten times lower in 2.", "DFT refines only the potential's lowest saddle for a stage, unless that fails. ", "No site's model was checked against a measurement on a surface. So a small difference between two sites may be chance."], "molecules": {"Mo((CH3)3CN)2(N(CH3)2)2": {"spin": "singlet", "reacting_bonds": ["Mo–N 1.96 Å, order 0.81"], "charges_e": ["Mo +0.76"], "dipole_D": 0.44, "symmetry_number": 2}, "SiH3OH": {"spin": "singlet", "reacting_bonds": ["H–O 0.96 Å, order 0.94"], "dipole_D": 1.35, "symmetry_number": 1}, "Mo((CH3)3CN)2(N(CH3)2)(OSiH3)": {"spin": "singlet", "reacting_bonds": ["Mo–O 1.93 Å, order 0.74"], "charges_e": ["Mo +0.81"], "dipole_D": 2.98, "symmetry_number": 1}, "HN(CH3)2": {"spin": "singlet", "reacting_bonds": ["H–N 1.01 Å, order 0.98"], "dipole_D": 1.07, "symmetry_number": 1}}, "reaction_enthalpy_at_298_K_kJ_mol": {"ωB97M-V": -45.6, "PW6B95-D3(BJ)": -47.2, "PBE0-D3(BJ)": -42.7, "r²SCAN-D4": -45.4, "range": "4.5 kJ/mol, 10% of their mean size", "signs": "agree"}, "of_which_zero_point_kJ_mol": 7.5, "reaction_entropy_at_298_K_J_mol_K": -8.7, "ωB97M-V_reaction_free_energy_at_1_bar_kJ_mol": {"100 °C": -42.5, "200 °C": -41.8, "300 °C": -40.9, "400 °C": -40.0}, "paths": [{"whole_spin": "singlet", "tries": 224, "path": "The lowest found. A lower one may exist.", "stages": [{"saddle_between": "the reactants' complex and the products' complex, by descents in DFT", "imaginary_mode_cm-1": "713i", "enthalpy_over_the_free_reactants_at_298_K_kJ_mol": {"ωB97M-V": -14.6, "PW6B95-D3(BJ)": -14.5, "PBE0-D3(BJ)": -18.4, "r²SCAN-D4": -21.5, "range": "7.0 kJ/mol, 41% of their mean size", "signs": "agree"}, "of_which_zero_point_kJ_mol": 1.1, "entropy_at_298_K_J_mol_K": -206.3, "parting": ["Mo–N 2.11 Å, order 0.70", "H–O 1.16 Å, order 0.56"], "forming": ["Mo–O 2.55 Å, order 0.36", "H–N 1.33 Å, order 0.37"], "charge_on_the_first_reactants_atoms_e": 0.23, "structure_Å": "Mo 0.00 0.00 0.00; C -0.20 2.69 -2.71; H -0.31 3.69 -3.15; H -0.57 1.95 -3.44; H 0.86 2.49 -2.53; C -1.00 2.58 -1.40; C -0.49 3.59 -0.37; H -1.03 3.47 0.58; H 0.58 3.42 -0.18; H -0.63 4.62 -0.73; C -2.49 2.82 -1.67; H -3.07 2.69 -0.74; H -2.66 3.83 -2.05; H -2.87 2.10 -2.41; N -0.84 1.24 -0.88; C 2.54 2.23 1.93; H 1.77 2.97 1.65; H 2.19 1.69 2.82; H 3.47 2.76 2.18; C 2.79 1.25 0.77; C 3.26 1.99 -0.48; H 4.23 2.49 -0.29; H 3.39 1.29 -1.32; H 2.54 2.76 -0.78; C 3.83 0.19 1.18; H 4.01 -0.51 0.35; H 4.78 0.67 1.45; H 3.47 -0.38 2.05; N 1.54 0.57 0.48; C 1.14 -1.14 -2.61; H 0.44 -0.45 -3.11; H 2.12 -0.63 -2.51; H 1.28 -2.02 -3.27; N 0.61 -1.54 -1.32; C 1.44 -2.53 -0.65; H 1.51 -3.45 -1.26; H 2.46 -2.16 -0.47; H 1.00 -2.81 0.32; C -0.15 -0.47 2.98; H 0.92 -0.61 2.82; H -0.30 0.44 3.60; H -0.53 -1.33 3.56; N -0.85 -0.37 1.71; C -2.29 -0.27 1.89; H -2.79 -0.12 0.93; H -2.55 0.58 2.55; H -2.69 -1.19 2.35; O -1.75 -1.64 -0.86; H -0.68 -1.82 -1.27; Si -2.91 -1.09 -1.86; H -2.34 -0.41 -3.06; H -3.76 -2.21 -2.36; H -3.81 -0.13 -1.16"}], "lowest_complexes_found": [{"what": "the products' complex", "enthalpy_over_the_free_reactants_at_298_K_kJ_mol": {"ωB97M-V": -85.8, "PW6B95-D3(BJ)": -85.4, "PBE0-D3(BJ)": -79.1, "r²SCAN-D4": -81.8, "range": "6.7 kJ/mol, 8% of their mean size", "signs": "agree"}, "entropy_at_298_K_J_mol_K": -202.7, "parting": ["Mo–N 2.54 Å, order 0.31", "H–O 2.14 Å, order 0.00"], "forming": ["Mo–O 1.98 Å, order 0.64", "H–N 1.01 Å, order 0.93"], "charge_on_the_first_reactants_atoms_e": 0.24}, {"what": "the reactants' complex", "enthalpy_over_the_free_reactants_at_298_K_kJ_mol": {"ωB97M-V": -36.5, "PW6B95-D3(BJ)": -34.1, "PBE0-D3(BJ)": -39.3, "r²SCAN-D4": -38.3, "range": "5.2 kJ/mol, 14% of their mean size", "signs": "agree"}, "entropy_at_298_K_J_mol_K": -175.9, "parting": ["Mo–N 1.99 Å, order 0.69", "H–O 0.99 Å, order 0.83"], "forming": ["Mo–O 3.66 Å, order 0.06", "H–N 1.83 Å, order 0.06"], "charge_on_the_first_reactants_atoms_e": 0.12}]}], "rates": {"°C": [100, 200, 300, 400], "log10_rate_constant_cm3_per_molecule_and_s": {"ωB97M-V": [-15.1, -15.4, -15.5, -15.5], "PW6B95-D3(BJ)": [-15.1, -15.4, -15.5, -15.5], "PBE0-D3(BJ)": [-14.6, -14.9, -15.1, -15.2], "r²SCAN-D4": [-14.2, -14.6, -14.8, -15.0], "range": [0.9, 0.8, 0.7, 0.5]}, "ωB97M-V_log10_chance_per_collision": [-5.7, -5.9, -6.1, -6.2], "ωB97M-V_limited_at_300_°C_by": "a saddle", "ωB97M-V_tunnelling_factor_at_the_highest_saddle": [1.0, 1.0, 1.0, 1.0]}, "doubts": ["Some of these results are doubtful; see the notes after them."], "notes_on_the_results": {"doubts": ["Its highest saddle lies below the free reactants in electronic energy, where transition-state theory overstates the rate. No barrier was sought on the way into the complex before it."]}, "run_times": ["search over shapes, conformers and spins, with the learned potential OrbMol-v2, 2 runs (43 to 47 atoms): 273 to 395 s each on 16 vCPUs (AMD EPYC).", "ωB97X-D3(BJ) relaxations and vibrations, and single points in four functionals, in PySCF, 2 runs (43 to 47 atoms): 7,167 to 9,578 s each on 32 vCPUs (AMD EPYC, Intel Xeon).", "search over shapes, conformers and spins, with the learned potential OrbMol-v2, 2 runs (6 to 10 atoms): 14 to 25 s each on 4 vCPUs (AMD EPYC).", "ωB97X-D3(BJ) relaxations and vibrations, and single points in four functionals, in PySCF, 2 runs (6 to 10 atoms): 55 to 95 s each on 4 vCPUs (AMD EPYC).", "search for a reaction's path, with the learned potential OrbMol-v2 (53 atoms): 4,529 s on 16 vCPUs (AMD EPYC).", "ωB97X-D3(BJ) saddle search and vibrations, and single points in four functionals, in PySCF (53 atoms): 40,971 s on 32 vCPUs (AMD EPYC).", "ωB97X-D3(BJ) relaxation of a complex, its vibrations, and single points in four functionals, in PySCF, 2 runs (53 atoms): 20,558 to 21,478 s each on 32 vCPUs (AMD EPYC).", "search for a reaction's path, with the learned potential OrbMol-v2 (53 atoms): 3,263 s on 32 vCPUs (AMD EPYC)."]}